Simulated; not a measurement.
{"formula": "La2AgBiS5", "space_group": "Pnma", "property": "surface energy and band edges", "of": {"face": "(1 0 0)", "termination": "S, with BiS at 0.69 Å beneath it as cut"}, "method": {"name": "r²SCAN on a slab", "program": "dft"}, "notes": ["The cut isn't flat, but goes round some atoms.", "The cut breaks 11.2 La–S (2.98 to 3.53 Å) and 2.8 Bi–S (2.76 Å) bonds per nm², for the two new faces together.", "The slab is bare and stoichiometric. A learned potential (PET-OMat) chose its cut and starting positions, from which r²SCAN relaxed it, with its middle held.", "The values leave out spin–orbit coupling.", "The remaining notes are on the crystal's structure and ground state.", "r²SCAN puts Cu's and Ag's filled d levels too high, so such a compound's gap is typically 0.6 to 1.1 eV too narrow, and can close.", "With spin–orbit coupling a gap in r²SCAN is usually too narrow, so it needn't be nearer the real one than the gap without."], "caution": "Some of these results are doubtful; see the notes after them.", "structure": {"cell": {"a": 12.074, "b": 4.033, "c": 17.684}, "sites": [["Ag", "4c", 0.1057, 0.25, 0.0061], ["La", "4c", 0.1217, 0.25, 0.405], ["La", "4c", 0.4583, 0.25, 0.3182], ["Bi", "4c", 0.2022, 0.25, 0.6375], ["S", "4c", 0.2, 0.25, 0.8817], ["S", "4c", 0.2416, 0.25, 0.2318], ["S", "4c", 0.3903, 0.25, 0.0299], ["S", "4c", 0.4214, 0.25, 0.5928], ["S", "4c", 0.49, 0.25, 0.8021]], "relaxed_in": "r²SCAN", "starting_structure": "a guess, made by putting other elements into another crystal's structure, and relaxing or resizing it with learned potentials", "slab": {"atoms": 72, "thickness_A": 24.1, "surface_cell": {"a": 4.03, "b": 17.68, "gamma": 90.0}}}, "values": {"surface_energy_J_per_m2": null, "ionisation_energy_eV": null, "electron_affinity_eV": null}, "ground_state": {"method": "r²SCAN", "program": "dft", "energy_above_hull_meV_per_atom": 0, "magnetic_order": "none"}, "notes_on_the_results": {"notes": ["More than 3.5 Å below the face, neighbouring atoms move 0.5 Å against each other as the slab relaxes, so it may no longer be a piece of this crystal. So its figures are unreliable, and none is given as a value.", "The remaining notes are on the crystal's structure and ground state.", "The ground state's band edges weren't searched for again with spin–orbit coupling, so its gap with that may be too wide."], "on_the_method": {"known_error": "None applies, since it gives no value."}}, "run_times": {"this_property": ["The learned potential PET-OMat, first guess at the structure, which DFT may not use (36 atoms): 8 s on 4 vCPUs (AMD EPYC).", "The learned potential PET-OMat, screening and relaxations of candidate slabs, 5 runs: from 1.7 min (at most 128 atoms, 1 face) to 6.0 min (at most 128 atoms, 12 faces) on 16 vCPUs (AMD EPYC), summing to 16 min.", "r²SCAN relaxation in a fixed cell, 7 runs (cell with vacuum): from 13 s (36 atoms, 8 k-points, 5 steps) to 1.7 min (72 atoms, 4 k-points, 6 steps) on 16 vCPUs, summing to 6.2 min.", "r²SCAN single point, 8 runs (cell with vacuum): from 7 s (36 atoms, 10 k-points) to 42 s (72 atoms, 5 k-points) on 16 vCPUs, summing to 3.8 min.", "r²SCAN single point, 4 runs (36 atoms): from 24 s (3 k-points, cell with vacuum) to 73 s (20 k-points) on 4 vCPUs (Intel Xeon), summing to 3.1 min.", "r²SCAN single point with band energies, 3 runs (cell with vacuum): from 1.8 min (72 atoms, 10 k-points, bands at 21 k-points) to 3.1 min (108 atoms, 5 k-points, bands at 15 k-points) on 16 vCPUs, summing to 7.1 min.", "r²SCAN single point with band energies, 2 runs (36 atoms, bands at 1 k-point): 39 s (10 k-points) and 46 s (12 k-points) on 4 vCPUs (Intel Xeon).", "HSE06 single point with band energies (36 atoms, 10 k-points, bands at 2 k-points): 58 s on 32 vCPUs (Intel Xeon).", "HSE06 single point, 2 runs (3 k-points, cell with vacuum): 62 s (36 atoms) and 76 s (72 atoms) on 16 vCPUs.", "Together these used 10 vCPU-hours.", "These runs were for 4 cuts of its faces together."]}}